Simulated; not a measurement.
{"subject": "a clean grain boundary", "material": "CoSi (B20)", "boundary": "Σ17 (223) twin boundary", "method": "Plane-wave PAW DFT in our DFT code, at 0 K, without vibrations or spin–orbit coupling, with r²SCAN from a ferromagnetic start, as it made the boundary magnetic. The cell is a periodic bicrystal of 188 atoms, with two equivalent boundaries about 13 Å apart. r²SCAN relaxed its atoms (to 0.01 eV/Å, from a shaken start in place of the program's test for saddles) and its third vector, with the other two held at r²SCAN's bulk lattice. The boundary's energy is the bicrystal's excess over the perfect crystal, on the same k-points in the plane. The work of separation is the energy to part one boundary into two faces in the same repeat, so it has no plastic work and no larger reconstruction. The faces are as the cut leaves them, and may keep part of the boundary. r²SCAN relaxed the faces on a coarser mesh, and their energy is on the bicrystal's. The values in PBEsol and RPBE are single points on r²SCAN's structures, scaled evenly to each method's own bulk volume. The bicrystal's mesh has 42 k-points, a Gaussian smearing of 0.15 eV is extrapolated to none, and the smooth cutoff's middle is 510 eV in r²SCAN, 450 eV in PBEsol and 450 eV in RPBE. The search for lower electronic states was on for these energies.", "search": "Potentials only proposed the structures. 7,822 trials, many with annealing, varied the grains' slide and the boundary's number of atoms, in one coincidence cell alone, at the crystal's own composition. Most ran on the learned potential NEP89, and the learned potential PET-MAD ranked the best. The first two searches, which were independent, ended on the same energy. r²SCAN relaxed 4 candidates, and this is the lowest that ended soundly, or the simplest within 0.003 J/m² plus 0.7% of it. The cut is the weakest that the potential found among 147 flat and wavy ones, with the two weakest compared in r²SCAN.", "lab_check": "Our energies of conducting compounds' boundaries have no lab check, as we found no usable measurement.", "our_tests": "These are of samples from all our crystals. Of 62 boundaries searched again, about three times as long and from other seeds, 4 fell by 3 to 5% in energy and no other by over 1%. In 30, grains 1.7 times as thick changed the energy by 1.3% on average (at most 6.5%), and the excess volume by 0.03 Å (10% of its mean). Relaxing 13 again, with no symmetry and the program's own tolerances and test for saddles, left 12 within 0.5%, while one grain of the other transformed. On six, VASP's r²SCAN was within 3% of our DFT code's in the work of separation, and in the energy within 4%, or 0.003 J/m² for a twin of 0.02.", "doubts": ["Its work of separation is an upper bound, as a larger repeat or a further search may find a weaker cut.", "In r²SCAN and RPBE the bicrystal is spin-polarised.", "Some of these results are doubtful; see the notes after them."], "geometry": {"relation": "The upper grain is the lower one turned by 180° about the boundary's normal.", "disorientation_deg": 63.8, "lower_grain's_directions": {"x": "[1-10]", "y": "[33-4]"}, "r²SCAN_lattice_constants_A": [4.382, 4.382, 4.382], "in_series": ["twins by 180° on planes through [1-10], at 86.6° (twice the plane's angle to (001))"]}, "boundary_energy_J_m2": {"r²SCAN": 1.492, "PBEsol": 1.554, "RPBE": 1.34}, "work_of_separation_J_m2": {"r²SCAN": 3.46, "PBEsol": 4.12, "RPBE": 3.04}, "agreement": "The methods agree on the sign of the boundary's energy, and span 14% of r²SCAN's value. The methods agree on the sign of the work of separation, and span 31% of r²SCAN's value.", "r²SCAN_plain_faces": {"about": "r²SCAN relaxed the perfect crystal's slab, 14 Å thick or more and in its smallest repeat, at the flat cut on this plane that the potential found weakest. Where the grains' planes differ, it's the mean of their two slabs. The work to those faces is the work of that cleaving less the boundary's energy.", "work_of_cleaving_the_perfect_crystal_J_m2": 4.9, "work_of_separation_to_those_faces_J_m2": 3.41}, "r²SCAN_form": {"about": "A bond joins unlike atoms within 2.99 Å, so any between like atoms go uncounted. An atom is disturbed if its nearest shells, of twelve or more atoms, lie, as a root mean square, over a tenth of the shortest bond from their places in either grain. A hole's radius is the distance from its middle to the nearest nucleus. Counts are for one boundary.", "excess_volume_A3_per_A2": 0.35, "repeat_in_coincidence_cells": 1, "repeat's_area_A2": 79.2, "the_boundary's_plane_is": "no mirror or glide plane", "disturbed_atoms_per_nm2": 45.5, "net_bonds_missing_per_nm2": 7.6, "bonds_cut_in_separation_per_nm2": 34.1, "shortest_distances_A": {"bicrystal": {"Co–Co": 2.41, "Co–Si": 2.16, "Si–Si": 2.4}, "bulk": {"Co–Co": 2.7, "Co–Si": 2.29, "Si–Si": 2.71}}, "roomiest_hole's_radius_A": {"bicrystal": 2.1, "bulk": 1.79}}, "r²SCAN_sites": {"about": "The 12 most disturbed of the boundary's unlike sites, and then the bulk's.", "columns": ["element", "height_over_the_boundary_A", "in_each_repeat", "bonds", "shortest_bond_A", "mean_bond_A", "voronoi_volume_A3", "bader_charge_e", "moment_muB"], "rows": [["Co", 0.81, 1, 6, 2.21, 2.47, 11.4, -0.23, 0.68], ["Co", -0.24, 1, 7, 2.16, 2.35, 10.0, -1.13, 0.03], ["Si", -1.49, 1, 7, 2.31, 2.56, 13.0, 0.44, 0.0], ["Si", -0.28, 1, 7, 2.31, 2.39, 11.2, 0.43, -0.03], ["Co", -0.3, 1, 6, 2.28, 2.36, 11.2, -0.38, 0.6], ["Si", 0.39, 1, 6, 2.19, 2.35, 11.7, 0.64, -0.03], ["Si", 0.53, 1, 7, 2.26, 2.4, 12.0, 0.47, -0.04], ["Co", 1.09, 1, 6, 2.18, 2.31, 10.4, -0.66, 0.23], ["Si", 1.08, 1, 7, 2.3, 2.46, 12.1, 0.33, -0.04], ["Si", 0.9, 1, 6, 2.23, 2.35, 11.1, 0.51, -0.03], ["Co", -0.53, 1, 7, 2.3, 2.49, 11.9, -0.24, 0.49], ["Co", 1.01, 1, 8, 2.28, 2.46, 11.4, -0.28, 0.62], ["Co", "bulk", null, 7, 2.29, 2.35, 10.5, -0.53, 0.0], ["Si", "bulk", null, 7, 2.29, 2.35, 10.6, 0.53, 0.0]]}, "r²SCAN_other_forms": [{"repeat_in_coincidence_cells": 1, "boundary_energy_J_m2": 1.507, "excess_volume_A3_per_A2": 0.36}, {"repeat_in_coincidence_cells": 1, "boundary_energy_J_m2": 1.512, "excess_volume_A3_per_A2": 0.39}], "r²SCAN_structure": {"about": "The relaxed bicrystal, in Cartesian Å. One boundary lies at z = 12.83, and the other at about 0.", "cell": [[6.198, 0.0, 0.0], [-3.099, 12.777, 0.0], [0.0, 0.0, 25.67]], "atoms": ["Si 0.97 6.94 0.39", "Si 3.39 6.01 0.53", "Co 1.24 4.50 0.81", "Co -1.14 7.83 0.88", "Si 1.92 9.76 0.90", "Co -2.72 11.62 1.01", "Si 4.15 2.11 1.08", "Co 2.69 0.34 1.09", "Co -0.33 10.39 1.47", "Si 0.50 1.04 1.63", "Si -1.04 4.43 1.66", "Si 1.35 12.05 1.96", "Co 2.09 2.60 2.05", "Co 2.64 7.71 2.15", "Co 0.43 6.26 2.43", "Si -2.11 9.46 2.44", "Co 2.91 5.13 2.59", "Si 0.39 8.52 2.61", "Si -1.15 11.98 2.91", "Co -0.50 2.51 2.95", "Si 4.50 6.82 3.00", "Co 2.00 10.16 3.11", "Si 1.02 4.19 3.39", "Co 3.58 0.97 3.40", "Co 2.89 12.63 3.58", "Si 3.56 3.23 3.70", "Si 1.41 1.59 4.03", "Si 1.98 6.68 4.04", "Co -1.11 4.89 4.05", "Co -0.48 10.01 4.16", "Co 3.53 8.49 4.49", "Si 1.01 11.73 4.60", "Co -0.23 7.37 4.69", "Si 3.54 10.75 4.80", "Si 5.11 1.44 5.01", "Si 1.39 9.10 5.14", "Co -1.12 12.42 5.16", "Co 2.66 4.75 5.20", "Co 0.44 3.21 5.45", "Si 4.12 6.47 5.65", "Co 2.89 2.10 5.73", "Si 0.44 5.48 5.82", "Si -1.12 8.97 6.13", "Si 4.52 3.83 6.15", "Co 1.98 7.17 6.25", "Co 2.63 12.25 6.29", "Co 0.43 10.73 6.61", "Si 1.01 1.20 6.69", "Co 2.88 9.63 6.84", "Si 3.54 0.21 6.90", "Si 1.98 3.69 7.12", "Co 5.09 1.88 7.25", "Si -1.70 11.34 7.27", "Co -0.46 7.01 7.33", "Co 3.55 5.48 7.64", "Si 1.01 8.74 7.79", "Co -0.20 4.37 7.82", "Si 3.54 7.74 8.00", "Si 1.42 6.10 8.26", "Si 1.98 11.21 8.28", "Co 2.63 1.73 8.37", "Co -1.13 9.41 8.41", "Co 0.42 0.19 8.73", "Si 4.12 3.46 8.77", "Co -0.22 11.87 8.96", "Si 0.43 2.46 8.96", "Si -1.12 5.98 9.33", "Co 1.99 4.14 9.34", "Si 4.49 0.82 9.36", "Co 2.62 9.24 9.50", "Co 0.43 7.73 9.80", "Si -2.09 10.94 9.97", "Co 2.93 6.60 10.02", "Si 0.40 9.99 10.18", "Si 1.99 0.69 10.32", "Co -0.49 3.99 10.39", "Si -1.70 8.26 10.56", "Co 1.96 11.66 10.56", "Si 0.93 5.73 10.77", "Co 3.54 2.55 10.79", "Co -0.26 1.40 11.08", "Si 3.83 4.93 11.35", "Si 1.40 3.13 11.35", "Si 1.95 8.19 11.44", "Co -0.51 11.50 11.66", "Si 4.07 0.57 12.02", "Co 3.54 9.98 12.07", "Si -2.66 12.30 12.23", "Co -0.34 8.88 12.31", "Co 1.92 1.22 12.49", "Co 3.80 7.25 12.53", "Si 4.94 3.02 12.56", "Co 0.34 4.73 12.59", "Si 1.34 10.45 12.65", "Si 2.12 5.83 13.23", "Si -0.29 6.76 13.37", "Co 1.86 8.27 13.64", "Co 4.24 4.94 13.71", "Si 1.18 3.01 13.73", "Co 5.82 1.16 13.85", "Si -1.06 10.67 13.92", "Co 0.41 12.44 13.93", "Co 3.42 2.38 14.31", "Si 2.60 11.74 14.46", "Si 4.14 8.35 14.50", "Si 1.74 0.72 14.79", "Co 1.01 10.17 14.89", "Co 0.46 5.06 14.98", "Co 2.67 6.52 15.26", "Si 5.21 3.32 15.27", "Co 0.19 7.65 15.42", "Si 2.71 4.26 15.45", "Si 4.25 0.80 15.74", "Co 3.60 10.27 15.79", "Si -1.40 5.95 15.83", "Co 1.10 2.62 15.94", "Si 2.08 8.58 16.22", "Co -0.48 11.80 16.23", "Co 0.21 0.15 16.41", "Si -0.46 9.55 16.54", "Si 1.69 11.18 16.87", "Si 1.12 6.09 16.87", "Co 4.21 7.88 16.88", "Co 3.57 2.77 16.99", "Co -0.43 4.29 17.33", "Si 2.09 1.04 17.43", "Co 3.33 5.41 17.53", "Si -0.44 2.03 17.63", "Si -2.01 11.33 17.84", "Si 1.71 3.68 17.97", "Co 4.22 0.36 18.00", "Co 0.44 8.03 18.04", "Co 2.66 9.56 18.28", "Si -1.02 6.30 18.49", "Co 0.21 10.68 18.57", "Si 2.66 7.30 18.65", "Si 4.22 3.81 18.97", "Si -1.42 8.95 18.98", "Co 1.12 5.61 19.08", "Co 0.47 0.52 19.12", "Co 2.67 2.05 19.45", "Si 2.08 11.58 19.52", "Co 0.21 3.14 19.67", "Si -0.44 12.56 19.73", "Si 1.11 9.08 19.96", "Co -1.99 10.89 20.09", "Si 4.80 1.43 20.10", "Co 3.55 5.77 20.17", "Co -0.45 7.30 20.47", "Si 2.09 4.04 20.63", "Co 3.30 8.41 20.65", "Si -0.44 5.03 20.83", "Si 1.67 6.68 21.10", "Si 1.12 1.57 21.12", "Co 0.47 11.04 21.20", "Co 4.22 3.37 21.24", "Co 2.68 12.59 21.56", "Si -1.02 9.31 21.60", "Co 3.32 0.90 21.80", "Si 2.67 10.32 21.80", "Si 4.22 6.80 22.17", "Co 1.11 8.63 22.18", "Si -1.39 11.95 22.20", "Co 0.48 3.53 22.33", "Co 2.67 5.04 22.63", "Si 5.19 1.84 22.81", "Co 0.17 6.18 22.86", "Si 2.70 2.79 23.01", "Si 1.11 12.08 23.16", "Co 3.59 8.79 23.22", "Si 4.80 4.52 23.39", "Co 1.14 1.12 23.40", "Si 2.17 7.04 23.61", "Co -0.44 10.23 23.62", "Co 3.36 11.37 23.91", "Si -0.73 7.84 24.18", "Si 1.70 9.65 24.18", "Si 1.15 4.59 24.27", "Co 3.61 1.28 24.49", "Si -0.97 12.21 24.86", "Co -0.44 2.79 24.90", "Si 5.76 0.48 25.07", "Co 3.44 3.90 25.14", "Co 1.18 11.55 25.33", "Co -0.70 5.53 25.36", "Si -1.84 9.75 25.39", "Co 2.76 8.05 25.43", "Si 1.76 2.32 25.48"]}, "notes_on_the_results": {"doubts": ["r²SCAN gives this crystal's boundaries and faces moments that are weaker or absent in our other methods, and which may be its error. ", "Few or none of the search's random starts led straight to this form, so a lower one may well exist.", "On the final mesh the cleaved cell has a force of 0.3 eV/Å left.", "In r²SCAN, PBEsol and RPBE the cleaved cell is spin-polarised."]}, "run_times": ["search for the boundary's low forms, on the learned potential NEP89 (in LAMMPS) and the learned potential PET-MAD, 6 runs: 1,868 to 2,503 s each on 16 vCPUs (AMD EPYC, Intel Xeon).", "r²SCAN relaxation of the bulk, in our DFT code (8 atoms): 51 s on 16 vCPUs (AMD EPYC).", "r²SCAN relaxation of one form of the boundary, with single points of it and of the perfect crystal, in our DFT code, 4 runs (188 atoms): 395 to 832 s each on 32 vCPUs (AMD EPYC, Intel Xeon).", "r²SCAN single points of the bicrystal and the perfect crystal, in our DFT code (188 atoms): 22,408 s on 32 vCPUs (Intel Xeon).", "search for the weakest cut, on the learned potential PET-MAD, 2 runs (188 atoms): 131 to 196 s each on 16 vCPUs (AMD EPYC, Intel Xeon).", "r²SCAN relaxation and single point of the cleaved cell, in our DFT code, 5 runs (112 to 188 atoms): 174 to 1,767 s each on one H100.", "r²SCAN relaxation and single point of the cleaved cell, in our DFT code, in which at least one calculation stopped for want of memory (188 atoms): 12,227 s on 32 vCPUs (AMD EPYC).", "r²SCAN relaxation of one form of the boundary, with single points of it and of the perfect crystal, in our DFT code, 4 runs (188 atoms): 164 to 267 s each on one H100.", "r²SCAN single points of the bicrystal and the perfect crystal, in our DFT code, 3 runs (188 atoms): 236 to 360 s each on one H100.", "PBEsol relaxation of the bulk, in our DFT code (8 atoms): 31 s on 16 vCPUs (AMD EPYC).", "PBEsol single points of the bicrystal and the perfect crystal, in our DFT code (188 atoms): 90 s on one H100.", "PBEsol single point of the cleaved cell, in our DFT code (188 atoms): 141 s on one H100.", "RPBE relaxation of the bulk, in our DFT code (8 atoms): 30 s on 16 vCPUs (AMD EPYC).", "RPBE single points of the bicrystal and the perfect crystal, in our DFT code (188 atoms): 150 s on one H100.", "RPBE single point of the cleaved cell, in our DFT code (188 atoms): 328 s on one H100.", "search for the perfect crystal's weakest flat cut, on the learned potential PET-MAD (112 atoms): 70 s on 8 vCPUs (AMD EPYC)."]}